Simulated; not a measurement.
{"property": "nucleation of a metal on a surface: a small cluster, flat against heaped", "metal": "Ag", "atoms": 2, "substrate": "TiN(111), with a full layer of F in the places of the next N", "series": ["Ag clusters on TiN(111), with a full layer of F in the places of the next N, by the number of atoms", "Clusters of 2 atoms on TiN(111), with a full layer of F in the places of the next N, by the metal", "Clusters of 2 Ag atoms, by the substrate"], "slab": "The slab was cut from the bulk crystal, with 7 atomic layers, of which 4 are Ti. The lowest 3 are held at the bulk's places. A held layer of O covers its back. Its cell has 108 atoms. The full, ordered layer is an idealised ending.", "method": "Plane-wave PAW DFT, with a dipole correction, a 3×3 k-mesh and 0.15 eV of Gaussian smearing, from which the energies are extrapolated to none. r²SCAN+rVV10 (cutoff 570 eV) chose the structures. RPBE (510 eV) and PBEsol (510 eV) relaxed those again wherever they give a value, with no wider search. All are on r²SCAN+rVV10's lattice. In the DFT code each final energy had a search for lower electronic states with collinear spins, which doesn't try every magnetic order. There is no spin–orbit, zero-point or thermal term, and no vibrations were calculated. The free atom is in each method's lowest state, which needn't be the real atom's.", "search": "The learned potentials PET-MAD-S v1.6.0 and PET-OMat-S v1.0.0 (with D3) and a third one relaxed 350 random, grown and altered starts, and any that split or came within 4.3 Å of its periodic image was dropped. r²SCAN+rVV10 at 450 eV on a 2×2 k-mesh shifted off Γ began to relax 16 of their low structures, and went on with 8, of which 4 had the full settings. A potential also chose some of the relaxations' steps, but every structure here ends on DFT's own forces (at most 0.06 eV/Å, or 0.08 in the other relaxed methods).", "definitions": "A cluster is heaped if an atom sits on top of others, or stands over 1.2 Å above one and clearly further from the slab, so an upright one counts. Any other is called flat, and can be tilted, puckered or even three-dimensional. Either may be a saddle. One under which a bond of the slab has parted counts apart, as reacted. Reactions, alloying and defects weren't searched for. But for their difference, the energies are of the lower of flat and heaped, and a positive binding is a gain.", "known_errors": "This method missed our own marks against measurements. In r²SCAN+rVV10, dimers' binding on metals had a median error of 47% (0.09 eV; always guessing the measured median gives 34%), too strong in 6 of 14, with the right sign in 10 of 11 changes over 0.1 eV. Lone atoms' binding, nearly all on metals, had a median error of 26% (0.53 eV; always guessing the measured median gives 15%), too strong in 21 of 26, with the right sign in 48 of 62 changes over 0.1 eV. Whether the flat cluster of six is the lower gave the observed wetting in 50 of 59 pairs, and wrongly said 'wets' in 9 and 'does not wet' in 0, while guessing that metals alone are wetted gets 50. No nitride, silica or passivated face was among these. A search of twice the effort from another seed, on 25 random pairs of this sort, ended over 0.1 eV lower for 8 of 129 structures and as much higher for 1 (by at most 1.2 eV, or 11% of that one's binding against free atoms). It found 6 forms that the first hadn't, and missed 3. With a denser mesh (and a metal one layer thicker) or a wider sheet, the binding per atom of 12 clusters of four against free atoms moved by at most 0.09 eV (2%). Heaped less flat moved by at most 0.11 eV (10% of its mean size), but for one case whose new search missed the lowest heap, by 2.0 eV.", "energies_eV": {"heaped less flat, for the whole cluster (positive if flat is lower)": {"r²SCAN+rVV10": 0.01, "RPBE": 0.0, "PBEsol": -0.05}, "binding per atom, against lone adatoms": {"r²SCAN+rVV10": 0.86, "RPBE": 0.78, "PBEsol": 0.99}, "binding of the last atom, against a lone adatom": {"r²SCAN+rVV10": 1.72, "RPBE": 1.56, "PBEsol": 1.97}, "energy per atom over the bulk metal": {"r²SCAN+rVV10": 2.1, "RPBE": 1.22, "PBEsol": 2.06}, "binding per atom, against free atoms": {"r²SCAN+rVV10": 1.07, "RPBE": 0.79, "PBEsol": 1.03}}, "agreement_on_the_sign": {"heaped less flat, for the whole cluster (positive if flat is lower)": "too close to tell, as a value is within 0.05 eV of zero", "binding per atom, against lone adatoms": "all 3 methods agree"}, "structures_in_r²SCAN+rVV10": {"surface_cell_ang": [[10.35, 0.0], [-5.17, 8.96]], "flat": {"shape": "a line", "raised_atoms": 0, "distances_between_neighbours_ang": [2.54], "each_atom's_nearest_in_the_slab_ang": ["F 2.96, F 3.29, F 3.29", "F 2.94, F 3.34"], "heights_over_the_clean_slab's_highest_atom_but_H_ang": [2.64, 2.67], "largest_move_of_a_slab_atom_but_H_ang": 0.05, "bader_charge_e": 0.1, "atoms'_Hirshfeld_moments_muB": [0.0, 0.0], "moment_of_the_cell_muB": 0.0, "work_function_eV": 4.43, "binding_within_the_cluster_lifted_off_and_frozen_eV": 1.78, "binding_of_that_frozen_cluster_to_the_slab_eV": 0.37, "distance_to_its_periodic_image_ang": 7.8, "atoms_from_its_middle_ang": ["Ag 0.60 -1.12 -0.02", "Ag -0.60 1.12 0.02"], "nearest_slab_atoms_ang": ["F -1.33 2.17 -2.63", "F 1.26 -2.34 -2.62", "F -1.34 -0.86 -2.66", "F 1.29 0.66 -2.70"]}, "heaped": {"shape": "a line", "raised_atoms": 1, "distances_between_neighbours_ang": [2.52], "each_atom's_nearest_in_the_slab_ang": ["F 4.71", "F 2.53"], "heights_over_the_clean_slab's_highest_atom_but_H_ang": [4.51, 2.29], "largest_move_of_a_slab_atom_but_H_ang": 0.05, "bader_charge_e": 0.05, "atoms'_Hirshfeld_moments_muB": [0.0, 0.0], "moment_of_the_cell_muB": 0.0, "work_function_eV": 4.52, "binding_within_the_cluster_lifted_off_and_frozen_eV": 1.78, "binding_of_that_frozen_cluster_to_the_slab_eV": 0.36, "distance_to_its_periodic_image_ang": 9.4, "atoms_from_its_middle_ang": ["Ag -0.34 -0.50 1.11", "Ag 0.34 0.50 -1.11"], "nearest_slab_atoms_ang": ["F 0.89 1.38 -3.41", "F -1.69 -0.12 -3.39", "F 0.88 -1.61 -3.39"]}}, "lone_adatom": {"binding_against_the_free_atom_eV": {"r²SCAN+rVV10": 0.22, "RPBE": 0.02, "PBEsol": 0.04}, "in_r²SCAN+rVV10": {"each_atom's_nearest_in_the_slab_ang": ["F 2.99, F 3.00, F 3.04"], "heights_over_the_clean_slab's_highest_atom_but_H_ang": [2.47], "largest_move_of_a_slab_atom_but_H_ang": 0.01, "bader_charge_e": 0.08, "atoms'_Hirshfeld_moments_muB": [0.8], "moment_of_the_cell_muB": 1.0, "work_function_eV": 4.46}}, "free_atom's_unpaired_electrons": {"r²SCAN+rVV10": 1.0, "RPBE": 1.0, "PBEsol": 1.0}, "bulk_metal_cohesive_energy_eV": {"r²SCAN+rVV10": 3.17, "RPBE": 2.02, "PBEsol": 3.09}, "clean_slab_in_r²SCAN+rVV10": {"work_function_eV": 4.28}, "run_times": ["relaxations with a learned potential, and not DFT, 6 runs (109 to 110 atoms): 1 to 13 s each on one shared H100.", "search for a cluster's structures on the learned potential PET-MAD-S v1.6.0, 2 runs (109 to 110 atoms): 289 to 430 s each on 8 vCPUs (AMD EPYC, Intel Xeon).", "search for a cluster's structures on the learned potential PET-OMat-S v1.0.0, 2 runs (109 to 110 atoms): 287 to 345 s each on 8 vCPUs (AMD EPYC, Intel Xeon).", "r²SCAN+rVV10 points of a first look at a cluster, in the DFT code, 7 runs (109 to 110 atoms): 98 to 199 s each on 8 vCPUs (AMD EPYC 9755, Intel Xeon).", "r²SCAN+rVV10 points of a first look at a cluster (first steps chosen on PET-MAD-S v1.6.0, corrected to them), in the DFT code, 8 runs (109 to 110 atoms): 119 to 318 s each on 8 vCPUs (AMD EPYC 9755, Intel Xeon).", "r²SCAN+rVV10 points of a first look at a cluster (first steps chosen on PET-OMat-S v1.0.0, corrected to them), in the DFT code, 9 runs (109 to 110 atoms): 72 to 286 s each on 8 vCPUs (AMD EPYC, AMD EPYC 9755, Intel Xeon).", "r²SCAN+rVV10 points that relax a cluster (first steps chosen on PET-MAD-S v1.6.0, corrected to them), in the DFT code, 3 runs (109 to 110 atoms): 93 to 273 s each on 8 vCPUs (AMD EPYC 9755, Intel Xeon).", "r²SCAN+rVV10 points that relax a cluster (first steps chosen on PET-OMat-S v1.0.0, corrected to them), in the DFT code, 2 runs (109 to 110 atoms): 206 to 240 s each on 8 vCPUs (Intel Xeon).", "r²SCAN+rVV10 points that relax a cluster, with the search for lower states, in the DFT code, 4 runs (109 to 110 atoms): 561 to 2,311 s each on 32 vCPUs (AMD EPYC, Intel Xeon).", "r²SCAN+rVV10 points that relax a cluster, with the search for lower states (first steps chosen on PET-MAD-S v1.6.0, corrected to them), in the DFT code, 4 runs (109 to 110 atoms): 497 to 3,036 s each on 32 vCPUs (AMD EPYC, AMD EPYC 9755, Intel Xeon).", "RPBE points that relax a cluster, with the search for lower states, in the DFT code, 2 runs (110 atoms): 263 to 311 s each on 32 vCPUs (AMD EPYC).", "PBEsol points that relax a cluster, with the search for lower states, in the DFT code, 2 runs (110 atoms): 341 to 529 s each on 32 vCPUs (Intel Xeon).", "r²SCAN+rVV10 single points of a cluster lifted off its slab, with the search for lower states, in the DFT code, 2 runs (2 atoms): 39 to 60 s each on 8 vCPUs (AMD EPYC, Intel Xeon).", "r²SCAN+rVV10 relaxation of a clean slab (108 atoms): 663 s on 16 vCPUs (AMD EPYC).", "test of whether clusters break a slab's bonds, on the learned potential PET-MAD-S v1.6.0 (112 atoms): 228 s on 4 vCPUs (AMD EPYC).", "test of whether clusters break a slab's bonds, on the learned potential PET-OMat-S v1.0.0 (112 atoms): 166 s on 4 vCPUs (AMD EPYC).", "drawing of a cluster's random starts, 14 runs (109 to 114 atoms): 2 to 4 s each on 4 vCPUs (AMD EPYC, Intel Xeon).", "RPBE relaxation of a clean slab, 2 runs (108 atoms): 31 to 391 s each on 16 vCPUs (AMD EPYC).", "RPBE points that relax a cluster, with the search for lower states (first steps chosen on PET-MAD-S v1.6.0, corrected to them), in the DFT code, 2 runs (109 atoms): 435 to 637 s each on 32 vCPUs (AMD EPYC, AMD EPYC 9755).", "PBEsol relaxation of a clean slab, 2 runs (108 atoms): 29 to 458 s each on 16 vCPUs (AMD EPYC).", "PBEsol points that relax a cluster, with the search for lower states (first steps chosen on PET-MAD-S v1.6.0, corrected to them), in the DFT code, 2 runs (109 atoms): 323 to 516 s each on 32 vCPUs (AMD EPYC 9755, Intel Xeon).", "r²SCAN+rVV10 points of a first look at a cluster, in the DFT code, 2 runs (109 atoms): 180 to 284 s each on 16 vCPUs (Intel Xeon).", "r²SCAN+rVV10 points of a first look at a cluster (first steps chosen on PET-MAD-S v1.6.0, corrected to them), in the DFT code, 3 runs (109 atoms): 223 to 404 s each on 16 vCPUs (Intel Xeon).", "r²SCAN+rVV10 points of a first look at a cluster (first steps chosen on PET-OMat-S v1.0.0, corrected to them), in the DFT code, 3 runs (109 atoms): 156 to 210 s each on 16 vCPUs (AMD EPYC, Intel Xeon).", "r²SCAN+rVV10 points that relax a cluster (first steps chosen on PET-MAD-S v1.6.0, corrected to them), in the DFT code, 2 runs (109 atoms): 382 to 498 s each on 16 vCPUs (Intel Xeon).", "r²SCAN+rVV10 single point of a clean slab, with the search for lower states, in the DFT code (108 atoms): 564 s on 16 vCPUs (AMD EPYC).", "r²SCAN+rVV10 states of a free atom in the DFT code (1 atoms): 38 s on 8 vCPUs (AMD EPYC).", "r²SCAN+rVV10 relaxation of a bulk metal in the DFT code (1 atoms): 9 s on 8 vCPUs (AMD EPYC).", "RPBE single point of a clean slab, with the search for lower states, in the DFT code (108 atoms): 277 s on 16 vCPUs (AMD EPYC).", "RPBE states of a free atom in the DFT code (1 atoms): 11 s on 8 vCPUs (AMD EPYC).", "RPBE relaxation of a bulk metal in the DFT code (1 atoms): 8 s on 8 vCPUs (AMD EPYC).", "PBEsol single point of a clean slab, with the search for lower states, in the DFT code (108 atoms): 286 s on 16 vCPUs (AMD EPYC).", "PBEsol states of a free atom in the DFT code (1 atoms): 12 s on 8 vCPUs (AMD EPYC).", "PBEsol relaxation of a bulk metal in the DFT code (1 atoms): 8 s on 8 vCPUs (AMD EPYC)."]}